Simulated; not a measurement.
{"formula": "Ta4NbRu", "space_group": "Cmmm", "property": "orbital make-up of the electronic states", "method": {"name": "r²SCAN, with Löwdin's projections of the states", "program": "our DFT code", "known_error": "In our tests on 61 crystals, our DFT code and VASP agreed within 0.05 eV on a centre and 1 point on a share nine times in ten, but another choice of orbitals often changes a share by 10 to 60% of itself, and typically moves a centre by 0.1 eV, or by 0.3 for an early metal's d and 0.7 for a metal's p."}, "notes": ["Our DFT code projects the states on free atoms' orbitals, made orthogonal by Löwdin's method, and our own script averages over energy, so counts and shares are approximate.", "A shell's centre is the mean energy of the middle 80% of its filled states, over all its element's atoms, and its marks are the means around their 10% and 90% points. Its count includes its share of the bonds, so a formally empty shell has one too.", "Energies are from the Fermi level, and states are counted down to −12 eV, or −17 for Ta 5d and Nb 4d. A shell may have gaps between its marks, so its centre is a mean and needn't be a level. Weight in a distant band can pull a mark far out, and the centre too.", "Densities of states are of both spins, and are converged to about 5%, except beside narrow peaks and in dips. Those at the Fermi level are averaged over about 0.1 eV, so beside a steep edge they take in its tail.", "The rest of the states lies in shells that aren't named, such as most elements' outer s, or in no orbital, as between the atoms. Most metals' empty p shells aren't projected on, so their neighbours' counts and shares take in part of that weight.", "These states are calculated without spin–orbit coupling, which would split Ta 5d."], "caution": "The crystal's structure or ground state is in some doubt; see the notes after the results.", "values": {"filled_shells": {"Ta 5d": {"electrons_per_atom": 3.9, "centre_eV": -2.08, "lower_mark_eV": -4.2, "upper_mark_eV": -0.5}, "Nb 4d": {"electrons_per_atom": 4.5, "centre_eV": -1.78, "lower_mark_eV": -4.2, "upper_mark_eV": -0.3}, "Ru 4d": {"electrons_per_atom": 7.2, "centre_eV": -2.87, "lower_mark_eV": -4.2, "upper_mark_eV": -1.2}}, "states_at_the_fermi_level_per_eV_per_atom": 0.66, "mean_states_per_eV_per_atom_in_ranges_from_the_fermi_level": {"−1.5 to 0 eV": 1.17, "−0.3 to 0 eV": 0.83, "0 to 0.3 eV": 0.54, "0 to 1.5 eV": 0.57}, "shares_at_the_fermi_level_percent": {"Ta 5d": 53, "Nb 4d": 23, "Ru 4d": 7, "the rest": 17}, "states_at_the_fermi_level_per_eV_per_atom_of_its_element": {"Ta 5d": 0.52, "Nb 4d": 0.93, "Ru 4d": 0.27}}, "structure": {"cell": {"a": 4.564, "b": 9.843, "c": 4.557}, "sites": [["Ta", "4i", 0, 0.3379, 0], ["Ta", "4j", 0, 0.1602, 0.5], ["Nb", "2a", 0, 0, 0], ["Ru", "2c", 0.5, 0, 0.5]], "relaxed_in": "r²SCAN", "starting_structure": "a guess, made by putting other elements into another crystal's structure, and relaxing or resizing it with learned potentials"}, "ground_state": {"method": "r²SCAN", "program": "our DFT code", "energy_above_hull_meV_per_atom": 0, "magnetic_order": "none"}, "notes_on_the_results": {"notes": ["Within 1.5 eV of the Fermi level the density of states, per eV and atom and averaged over about 0.1 eV, is highest (1.52) at −0.60 eV. Within 1.5 eV of the Fermi level it is lowest (0.34) at +0.80 eV.", "The remaining notes are on the crystal's structure and ground state.", "Learned potentials relaxed some other structures of this formula and put them higher, and DFT didn't calculate them, so one may still be lower."]}, "run_times": {"this_property": ["Our DFT code, r²SCAN single point with density of states (6 atoms, 648 k-points, 3,840-point k-mesh for the density of states): 19 s on 16 vCPUs (AMD EPYC)."]}}